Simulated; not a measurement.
{"solid": "B6P", "about": "A crystal that was tested as a rival to conductors in their atomic layer deposition. It may be unstable, or no solid at these temperatures. It was relaxed from a database's structure, with no shaking. No other forms were searched, so this needn't be the lowest or the usual one.", "method": "Plane-wave PAW DFT, with no Hubbard U or spin–orbit coupling. rev-vdW-DF2 made the structures, and the other functionals are single points on those. Each energy had a search for lower electronic states, and is extrapolated to no smearing. optB88-vdW is close kin to rev-vdW-DF2, so their agreement shows little, and RPBE has no dispersion, which leaves layered and molecular crystals strained or unbound. Every functional's thermal terms come from rev-vdW-DF2's harmonic phonons (by phonopy), at a fixed volume, with no electronic, magnetic or configurational entropy. Melting, sublimation and other changes of phase are ignored.", "lab_check": "This sort of solid hasn't been checked against measurements here.", "formation_in_eV_an_atom": {"from": "α-boron and black phosphorus", "static_energy": {"rev-vdW-DF2": -0.297, "r²SCAN+rVV10": -0.326, "optB88-vdW": -0.307, "RPBE": -0.297}, "agreement_on_that": "The methods agree on the sign, and range over 0.03 eV an atom, or 9% of their mean.", "enthalpy_at_298_K": {"rev-vdW-DF2": -0.293, "r²SCAN+rVV10": -0.322, "optB88-vdW": -0.303, "RPBE": -0.292}, "free_energy_at_200_°C": {"rev-vdW-DF2": -0.285, "r²SCAN+rVV10": -0.313, "optB88-vdW": -0.295, "RPBE": -0.284}, "free_energy_at_300_°C": {"rev-vdW-DF2": -0.283, "r²SCAN+rVV10": -0.311, "optB88-vdW": -0.293, "RPBE": -0.282}, "free_energy_at_400_°C": {"rev-vdW-DF2": -0.281, "r²SCAN+rVV10": -0.309, "optB88-vdW": -0.29, "RPBE": -0.28}}, "in_rev-vdW-DF2": {"space_group": "R-3m (166)", "volume_in_Å³_an_atom": 8.73, "shortest_distances_in_Å": {"B–B": 1.733, "B–P": 1.913, "P–P": 2.252}, "structure": {"cell": {"a_Å": 5.241, "b_Å": 5.241, "c_Å": 5.241, "alpha": 69.642, "beta": 69.642, "gamma": 69.642}, "fractional_positions": "B 0.1839 0.7176 0.1839; B 0.1839 0.1839 0.7176; B 0.7176 0.1839 0.1839; B 0.2824 0.8161 0.8161; B 0.8161 0.2824 0.8161; B 0.8161 0.8161 0.2824; B 0.0131 0.3267 0.0131; B 0.0131 0.0131 0.3267; B 0.3267 0.0131 0.0131; B 0.6733 0.9869 0.9869; B 0.9869 0.6733 0.9869; B 0.9869 0.9869 0.6733; P 0.4047 0.4047 0.4047; P 0.5953 0.5953 0.5953"}, "phonons": {"atoms_in_the_supercell": 84, "highest_in_cm⁻¹_with_no_LO–TO_splitting": 1051, "zero_point_energy_in_eV_an_atom": 0.125, "entropy_at_298_K_in_J/K_a_mole_of_formula_units": 45.5}}, "Kohn–Sham_gap_in_eV_on_the_k-mesh,_which_can_miss_the_band_edges_or_a_crossing": {"rev-vdW-DF2": 2.57, "r²SCAN+rVV10": 2.75, "optB88-vdW": 2.64, "RPBE": 2.58}, "run_times": ["rev-vdW-DF2 relaxation of a crystal (14 atoms): 8 s on 16 vCPUs (AMD EPYC).", "rev-vdW-DF2 single point, with a search for lower electronic states (14 atoms): 5 s on 16 vCPUs (AMD EPYC).", "r²SCAN+rVV10 single point, with a search for lower electronic states (14 atoms): 7 s on 16 vCPUs (AMD EPYC).", "optB88-vdW single point, with a search for lower electronic states (14 atoms): 7 s on 16 vCPUs (AMD EPYC).", "RPBE single point, with a search for lower electronic states (14 atoms): 5 s on 16 vCPUs (AMD EPYC).", "rev-vdW-DF2 forces for phonopy's finite displacements, in the DFT code (84 atoms): 184 s on 16 vCPUs (AMD EPYC)."]}